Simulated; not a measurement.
{"formula": "Fr2SeF6", "space_group": "P-3m1", "property": "Bader charges", "method": {"name": "r²SCAN, with Bader's analysis of the density", "program": "our DFT code", "known_error": "In our tests on over 100 crystals, our DFT code's and VASP's mean charges of an element differed by 0.01 e in the median, and by about 0.3 e at most, in perchlorates, where our DFT code's match a calculation with all the electrons."}, "notes": ["A Bader charge is not an oxidation state: in a salt it's usually smaller, and in an alloy it also counts how the atoms share the space.", "Our own script averages the atoms' charges, and gives any maximum of the density on a bond between two like atoms of a non-metal or metalloid to those atoms.", "The values leave out spin–orbit coupling.", "The remaining notes are on the crystal's structure and ground state.", "Nearly all the compounds of Fr from which the hull is built are copies of like elements' compounds, so a missing competing phase is likelier than usual.", "The gap of a halide in r²SCAN is typically 25 to 35% too narrow, by our tests."], "values": {"mean_charges_e": {"Fr": 0.95, "Se": 2.31, "F": -0.7}, "mean_basin_volumes_Å3": {"Fr": 38.0, "Se": 9.6, "F": 16.1}}, "structure": {"cell": {"a": 6.404, "c": 5.127}, "sites": [["Fr", "2d", "1/3", "2/3", 0.2982], ["Se", "1a", 0, 0, 0], ["F", "6i", 0.1466, 0.8534, 0.7889]], "relaxed_in": "r²SCAN", "starting_structure": "a guess, made by putting other elements into another crystal's structure, with its cell estimated from like compounds, by learned potentials and a fit to DFT's volumes"}, "ground_state": {"method": "r²SCAN", "program": "our DFT code", "energy_above_hull_meV_per_atom": 0, "magnetic_order": "none"}, "run_times": {"this_property": ["Our DFT code, r²SCAN single point with Bader charges (9 atoms, 243 k-points): 23 s on 4 vCPUs (Intel Xeon)."]}}